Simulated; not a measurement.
{"property": "how strain changes a point defect's energies", "host": "anatase TiO2", "formula": "TiO2", "defect": "Sb on a site of Ti", "symbol": "Sb_Ti", "method": "Plane-wave PAW DFT, in a supercell of 162 sites with one k-point away from Γ, Gaussian smearing of 0.01 eV and no symmetry, at 0 K and without vibrations, dispersion or spin–orbit coupling. Each charge starts from its own lowest site, structure and spin, which a search of many sites, rebonded shapes and random moves had found in r²SCAN and HSE06, without strain. HSE06 relaxed the atoms to 0.005 eV/Å without strain, and to 0.01 at each strain of the series. DD-r²SCAN and r²SCAN each moved the atoms again, without strain. Each method has its own lattice and elastic constants, and its cutoff's middle is 510 eV in HSE06, 570 eV in DD-r²SCAN and 570 eV in r²SCAN. DD-r²SCAN is a dielectric-dependent global hybrid on r²SCAN, whose 16.6% of exact exchange is the inverse of r²SCAN's optical permittivity. Each relaxed cell was searched for lower electronic states. A strained one starts from the unstrained structure and magnetic order, so another form may come lower under strain. Dipoles come from the stress less the perfect supercell's, averaged over the defect's own symmetry. Charged formation energies have Kumagai and Oba's correction, with r²SCAN's static permittivity and its slope in the strain. Their dipoles take the band edge's own slope, in place of the program's estimated offset.", "known_error": "Against measurements, and as a share of their mean size, HSE06 missed the volumes of 12 dopants in Si, Ge, GaAs and diamond by 20% on average, the pressure shifts of 16 levels in Si, Ge, GaAs and InP by 19%, and the traceless dipoles of 6 defects in Si and diamond by 26%, with every clear sign right. Most of those levels' shifts are largely the band's own. No other host was checked, and so no oxide or nitride.", "definitions": "Strain and stress are positive in tension. The conventional cell's a lies along x and its b in the plane of x and y, and tensors are listed as xx, yy, zz, yz, xz and xy. The elastic dipole is minus the formation energy's slope in the strain, with the atoms' chemical potentials fixed. The relaxation volume is that energy's slope in the pressure, where 1 Å³ is 6.24 meV/GPa. It's the crystal's change of volume at a fixed number of sites. An atom's listed neighbours are only its nearest, and may leave out bonds that are over about a tenth longer. A charged defect's values depend on where its electrons go, and have the Fermi level tied to the valence band's top unless they name the conduction band. Where a strain splits either edge, dipoles and slopes take its mean, while the series takes the highest valence state and the lowest conduction one. Under biaxial strain the crystal is a film on the named plane with a free face, and under uniaxial stress a bar along the named direction with free sides, both by linear elasticity. The values hold only for the printed form and its copies under the host's symmetry. Any form on an unlike site or along an unlike bond wasn't strained, though it can lie close in energy and have slopes of the other sign.", "notes": ["This host's static permittivity grows quickly under tension, and its inverse is extrapolated linearly, so charged states' values there are less sure."], "host_crystal": {"space_group": "I4_1/amd", "a_b_c_Å": {"HSE06": [3.759, 3.759, 9.586], "DD-r²SCAN": [3.758, 3.758, 9.541], "r²SCAN": [3.777, 3.777, 9.581]}, "volume_per_atom_Å3": {"HSE06": 11.29, "DD-r²SCAN": 11.23, "r²SCAN": 11.39}, "bulk_modulus_GPa": {"HSE06": 201, "DD-r²SCAN": 204, "r²SCAN": 189}, "elastic_constants_in_HSE06_GPa": {"C11": 371, "C12": 164, "C13": 159, "C33": 227, "C44": 53, "C66": 67}, "band_gap_eV": {"HSE06": 3.71, "DD-r²SCAN": 4.0, "r²SCAN": 2.52}, "gap_under_pressure_meV_per_GPa": {"HSE06": -1.3, "DD-r²SCAN": -1.5, "r²SCAN": -3.4}, "dipole_to_add_per_unit_charge_for_the_conduction_band_in_HSE06_eV": [3.4, 3.4, -2.6, 0.0, 0.0, 0.0]}, "states": [{"charge": 1, "net_spin_μB": 0, "structure_in_HSE06": {"point_group_within_0.1_Å": "-42m", "in_words": "One Sb has 6 O at 1.95 to 1.97 Å, and lies on a site of Ti, which in the perfect crystal has 6 neighbours at a mean 1.94 Å.", "nearest_atoms_Å": ["Sb 0.00 0.00 0.00", "O 1.91 0.00 0.42", "O 0.00 -1.91 -0.42", "O -1.91 0.00 0.42", "O 0.00 1.91 -0.42", "O 0.00 0.00 -1.97", "O 0.00 0.00 1.97"]}, "Bader_charges_and_volumes_in_HSE06": "Sb +3.17 e and 8.8 Å³; the perfect host's O -1.23 e and 13.6 Å³; the perfect host's Ti +2.45 e and 6.8 Å³", "elastic_dipole_eV": {"HSE06": [6.4, 6.4, 7.3, 0.0, 0.0, 0.0], "DD-r²SCAN": [6.2, 6.2, 7.1, 0.0, 0.0, 0.0], "r²SCAN": [6.4, 6.4, 7.2, 0.0, 0.0, 0.0]}, "relaxation_volume_Å3": {"HSE06": 5.6, "DD-r²SCAN": 5.3, "r²SCAN": 5.9}, "relaxation_volume_with_the_Fermi_level_at_the_conduction_band_Å3": {"HSE06": 5.4, "DD-r²SCAN": 5.1, "r²SCAN": 5.3}, "slopes_of_the_formation_energy": {"meV_per_%_of_biaxial_strain": {"(0 0 1)": {"HSE06": -27, "DD-r²SCAN": -24, "r²SCAN": -22}}, "meV_per_%_of_strain_under_uniaxial_stress": {"[1 0 0]": {"HSE06": -11, "DD-r²SCAN": -9, "r²SCAN": -9}}}}], "agreement_of_the_methods": "Each of the defect's volumes and slopes has 3 methods. Of the 4 that aren't close to zero, they agree on every sign, and their range is a median 12% of the largest size.", "series_in_HSE06": {"hydrostatic_pressure": {"volume_change_%": [-1.5, 0.0, 1.5], "pressure_GPa": [3.09, 0.0, -2.93], "band_gap_eV": [3.703, 3.708, 3.711], "charge_+1": {"change_in_formation_energy_meV": [107, 0, -103], "the_same_at_the_conduction_band_meV": [102, 0, -100], "mean_distance_from_Sb_to_its_6_nearest_O_Å": [1.952, 1.959, 1.967]}}, "biaxial_strain_on_(0 0 1)": {"strain_%": [-2.0, -1.0, 0.0, 1.0, 2.0], "stress_GPa": [-6.25, -3.12, 0.0, 3.17, 6.36], "volume_change_per_unit_strain": 0.6, "band_gap_eV": [3.934, 3.819, 3.708, 3.61, 3.522], "rise_of_the_valence_top_beyond_its_mean_slope_meV": [-16, -7, 0, -5, -17], "charge_+1": {"change_in_formation_energy_meV": [57, 25, 0, -28, -55], "the_same_at_the_conduction_band_meV": [283, 137, 0, -126, -241], "mean_distance_from_Sb_to_its_6_nearest_O_Å": [1.95, 1.954, 1.959, 1.965, 1.971]}}, "uniaxial_stress_along_[1 0 0]": {"strain_%": [-1.0, 0.0, 1.0], "stress_GPa": [-2.52, 0.0, 2.47], "volume_change_per_unit_strain": 0.24, "band_gap_eV": [3.755, 3.708, 3.671], "rise_of_the_valence_top_beyond_its_mean_slope_meV": [-5, 0, -3], "charge_+1": {"change_in_formation_energy_meV": [10, 0, -10], "the_same_at_the_conduction_band_meV": [57, 0, -47], "mean_distance_from_Sb_to_its_6_nearest_O_Å": [1.957, 1.959, 1.962]}}}, "run_times": ["HSE06 relaxation and search for lower states of the perfect supercell, in the DFT code (162 atoms): 39 s on one H200.", "HSE06 relaxation and search for lower states, in the DFT code (162 atoms): 58 s on one H100.", "HSE06 relaxations and searches for lower states under strain of the perfect supercell, in the DFT code, 3 runs (162 atoms): 61 to 113 s each on one H200.", "HSE06 relaxations and searches for lower states under strain, in the DFT code (162 atoms): 240 s on one H100.", "DD-r²SCAN relaxation and search for lower states of the perfect supercell, in the DFT code (162 atoms): 51 s on one H200.", "DD-r²SCAN relaxation and search for lower states, in the DFT code (162 atoms): 51 s on one H100.", "r²SCAN relaxation and search for lower states of the perfect supercell, in the DFT code (162 atoms): 199 s on 8 vCPUs (AMD EPYC).", "r²SCAN relaxation and search for lower states, in the DFT code (162 atoms): 727 s on 8 vCPUs (Intel Xeon)."]}